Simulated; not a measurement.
{"material": "Pnma Ca₂GeO₄(010) on Pcca BiGaO₃(001)", "family": "junctions of semiconductors and insulators", "design": {"substrate": "BiGaO3", "film": "Ca2GeO4", "fit": 1}, "method": "One abrupt interface between two stoichiometric slabs in vacuum, at 0 K, with the film strained to the substrate. Indices are on the axes of each space group's standard setting. Each crystal was relaxed beforehand in r²SCAN+rVV10 in VASP. The learned potential PET-MAD ranked its faces and endings, and with D3 chose the arrangement, and but for magnetic metals and some other magnets set the film's thinning and inner displacements and each slab's far face, which DFT holds as they are. r²SCAN+rVV10 in our DFT code (PAW, 480 eV, dipole correction) relaxed up to 6 Å on each side of the interface, and the same atoms of each slab alone, for up to three pairs of endings. The values are those of the pair with the highest work of separation less the cost of its two cuts, which is the potential's less what the bare slabs gain in DFT. Band edges are those of the unstrained bulk crystals in HSE06, plus any spin–orbit shift from r²SCAN in VASP, lined up by the atoms' potentials in each slab's middle, and followed to the interface along any field there.", "check_against_measurements": {"summary": "The valence offsets were compared with published measurements on 103 pairs, whatever face was measured, and the conduction offsets on 40, many of them derived from measured gaps. They were 0.91 and 0.93 eV off (root mean square). Half of the valence offsets were within 0.38 eV, but 19 missed by over 1 eV, and the worst by 3.9 eV. Sorted afterwards, those with a face that is said to be made neutral by a partly filled plane, or with a warning of a field, did no better than predicting no change, and those with a gap of over 6 eV were about 1.2 eV off. The work and the dipole are unchecked. About a fifth of the library was added after this comparison: most of its magnets, ordered alloys and semimetals, every crystal of over 24 atoms, and those with Pr, Nd or a noble gas.", "properties": {"valence offset": {"bar": "missed, with a mean error in a change of 0.92 eV, against a bar of 0.35 and 1.76 for predicting no change", "least_change_taken_as_resolved": "0.95 eV"}, "conduction offset": {"bar": "missed, with a mean error in a change of 0.70 eV, against a bar of 0.35 and 1.42 for predicting no change", "least_change_taken_as_resolved": "0.95 eV"}}}, "warnings": ["Only those faces of Ca₂GeO₄ that have small cells were tried, so it may have one of lower energy.", "Nothing tests how far the two crystals would react in time, or whether this interface could be grown. Other faces, endings or oxygen contents can give very different values."], "caution": "Some of these results are doubtful; see the notes after them.", "substrate": {"formula": "BiGaO3", "space_group": "Pcca", "lattice_lengths_A": [5.413, 5.143, 9.878], "face": "(001)", "cells_in_the_ending": 1, "outer_planes_before_relaxing": "O, BiGa at 1.2 Å, O₂ at 2.0 Å, O₂ at 3.0 Å (the cut goes through a plane of O₂, and leaves it partly filled, with O)", "on_the_relaxed_bare_face": "each element's outermost atom lies at a depth of 0.0 Å for O, 1.0 Å for Bi and 1.3 Å for Ga", "hse06_gap_eV": 2.94, "r2scan_rvv10_gap_without_spin_orbit_coupling_eV": 2.34, "spin_orbit_coupling_included": true, "bare_ionisation_energy_eV": 7.15, "bare_electron_affinity_eV": 4.21}, "film": {"formula": "Ca2GeO4", "space_group": "Pnma", "lattice_lengths_A": [11.354, 6.769, 5.237], "face": "(010)", "cells_in_the_ending": 1, "outer_planes_before_relaxing": "CaO₂, Ca₂Ge₂O₄ at 1.7 Å (the cut goes through a plane of Ca₂O₄, and leaves it partly filled, with CaO₂)", "on_the_relaxed_bare_face": "each element's outermost atom lies at a depth of 0.0 Å for O, 0.0 Å for Ca and 1.4 Å for Ge", "note": "The lattice lengths are the unstrained crystal's, and the bare levels the strained film's.", "hse06_gap_eV": 5.45, "r2scan_rvv10_gap_without_spin_orbit_coupling_eV": 4.23, "spin_orbit_coupling_included": true, "bare_ionisation_energy_eV": 6.61, "bare_electron_affinity_eV": 1.15}, "fit": "1 cell of Ca₂GeO₄(010) on 2 of BiGaO₃(001), with [001] along [010], in 55.7 Å² and 164 atoms; the film is strained by −1.8% and −4.7% in the plane and +3.0% along its normal", "values": {"valence_offset_eV": -1.14, "conduction_offset_eV": 1.37, "work_of_separation_J_per_m2": 1.34, "shortest_distance_across_A": 1.87, "interface_dipole_eV": -1.68, "alignment": "straddling (type I), with the lower conduction edge in BiGaO₃ and the higher valence edge in BiGaO₃"}, "standard_errors": {}, "definitions": {"valence_offset_eV": "The film's valence edge less the substrate's.", "conduction_offset_eV": "The film's conduction edge less the substrate's.", "work_of_separation_J_per_m2": "The energy to part the interface into two relaxed slabs, with the film still strained.", "shortest_distance_across_A": "The shortest distance between an atom of the substrate and one of the film.", "interface_dipole_eV": "How far joining raises the film's levels against the substrate's, from where a common vacuum level puts them."}, "search": ["the learned potential PET-MAD, with D3's dispersion, relaxed 32 placings, and has a work of separation of 1.34 J/m² for this one", "BiGaO₃ ends, before relaxing and in one cell of its face, in O, BiGa at 1.2 Å, O₂ at 2.0 Å, O₂ at 3.0 Å (the cut goes through a plane of O₂, and leaves it partly filled, with O)", "Ca₂GeO₄ ends, before relaxing and in one cell of its face, in CaO₂, Ca₂Ge₂O₄ at 1.7 Å (the cut goes through a plane of Ca₂O₄, and leaves it partly filled, with CaO₂)"], "other_endings": [], "bonding": "shortest distance across 1.87 Å (O–Ga, the film's atom first); contacts within 1.17 times their covalent radii and 0.7 Å of both atoms' shortest: O–Ga 1.8 per nm² at 1.87 Å, Ca–O 7.2 per nm² at 2.25–2.44 Å", "structure": {"cell_A": [[5.143, 0.0, 0.0], [0.0, 10.827, 0.0], [0.0, 0.0, 53.76]], "symbols": "O Ga Bi O O O O Bi Ga O O Ga Bi O O O O Bi Ga O O Ga Bi O O O O Bi Ga O O Ga Bi O O O O Bi Ga O O Ga Bi O O O O Bi Ga O O Ga Bi O O O O Bi Ga O O Ga Bi O O O O Bi Ga O O Ga Bi O O O O Bi Ga O Ca O O Ca Ca Ge Ge O O O O O O Ca Ca O O Ca Ca Ge Ge O O O O O O Ca Ca O O Ca Ca Ge Ge O O O O O O Ca Ca O O Ca Ca Ge Ge O O O O O O Ca Ca O O Ca Ca Ge Ge O O O O O O Ca Ca O O Ca Ca Ge Ge O O O O O O Ca", "substrate_atoms": 80, "positions_from_the_learned_potential_A": [[3.4, 3.03, 6.74], [2.71, 2.04, 8.08], [4.87, 4.15, 7.75], [0.92, 2.18, 8.39], [3.63, 0.54, 8.66], [3.62, 3.26, 9.36], [0.88, 4.85, 9.86], [5.06, 1.34, 10.16], [2.45, 4.16, 10.51], [1.88, 2.68, 11.52], [3.31, 10.82, 11.58], [2.57, 1.35, 12.63], [0.0, 4.06, 12.9], [1.19, 0.51, 13.52], [3.96, 2.19, 13.52], [3.96, 4.9, 14.53], [1.19, 3.22, 14.53], [0.0, 1.35, 15.15], [2.57, 4.06, 15.41], [3.29, 2.71, 16.49], [1.85, 0.0, 16.49], [2.57, 1.35, 17.57], [0.0, 4.06, 17.84], [1.19, 2.19, 18.46], [3.96, 0.51, 18.46], [3.96, 3.22, 19.47], [1.19, 4.9, 19.47], [0.0, 1.35, 20.09], [2.57, 4.06, 20.35], [1.86, 2.66, 21.41], [3.3, 10.76, 21.53], [2.66, 1.43, 22.54], [0.02, 3.98, 22.87], [1.42, 0.57, 23.62], [4.09, 2.19, 23.38], [3.86, 5.07, 24.26], [1.25, 3.26, 24.55], [0.01, 1.49, 25.52], [2.46, 4.42, 25.34], [1.64, 0.31, 26.3], [3.4, 8.44, 6.74], [2.71, 7.45, 8.08], [4.87, 9.56, 7.75], [0.92, 7.59, 8.39], [3.63, 5.96, 8.66], [3.62, 8.67, 9.36], [0.88, 10.26, 9.86], [5.06, 6.75, 10.16], [2.45, 9.57, 10.51], [1.88, 8.09, 11.52], [3.31, 5.4, 11.58], [2.57, 6.77, 12.63], [0.0, 9.47, 12.9], [1.19, 5.93, 13.52], [3.96, 7.61, 13.52], [3.96, 10.31, 14.53], [1.19, 8.63, 14.53], [0.0, 6.77, 15.15], [2.57, 9.47, 15.41], [3.29, 8.12, 16.49], [1.85, 5.41, 16.49], [2.57, 6.77, 17.57], [0.0, 9.47, 17.84], [1.19, 7.61, 18.46], [3.96, 5.93, 18.46], [3.96, 8.63, 19.47], [1.19, 10.31, 19.47], [0.0, 6.77, 20.09], [2.57, 9.47, 20.35], [1.78, 8.13, 21.37], [3.28, 5.41, 21.41], [2.59, 6.82, 22.42], [5.14, 9.65, 22.77], [1.26, 6.0, 23.42], [4.09, 7.72, 23.04], [4.11, 10.45, 24.45], [1.51, 8.64, 24.53], [5.11, 6.83, 24.84], [2.34, 10.26, 24.87], [1.44, 5.7, 26.22], [0.28, 2.43, 47.0], [0.53, 4.67, 46.59], [1.46, 0.39, 47.02], [2.59, 4.45, 45.2], [0.08, 9.69, 45.63], [0.25, 6.14, 45.61], [2.34, 0.85, 45.59], [1.65, 2.45, 45.29], [0.98, 7.71, 45.86], [3.69, 6.35, 45.46], [4.08, 1.02, 45.7], [1.64, 10.75, 44.25], [1.11, 5.68, 44.07], [2.5, 7.56, 44.04], [0.06, 1.78, 43.75], [3.8, 3.69, 43.46], [4.15, 9.28, 43.54], [2.51, 10.36, 42.05], [0.12, 5.03, 42.12], [4.79, 8.42, 42.13], [2.99, 2.98, 42.08], [3.74, 1.37, 42.06], [3.96, 6.87, 42.18], [1.38, 8.33, 42.1], [1.26, 2.87, 42.11], [4.08, 9.17, 40.68], [3.71, 3.76, 40.68], [0.04, 1.93, 40.36], [2.61, 7.34, 40.36], [1.14, 5.52, 40.04], [1.51, 0.1, 40.04], [2.7, 4.29, 38.62], [5.09, 9.7, 38.62], [0.4, 6.26, 38.62], [2.25, 0.84, 38.62], [1.47, 2.44, 38.62], [1.18, 7.85, 38.62], [3.81, 6.37, 38.62], [3.98, 0.96, 38.62], [1.51, 0.1, 37.2], [1.14, 5.52, 37.2], [2.61, 7.35, 36.88], [0.04, 1.93, 36.88], [3.71, 3.76, 36.55], [4.08, 9.17, 36.55], [2.51, 10.4, 35.13], [0.13, 4.98, 35.13], [4.82, 8.43, 35.13], [2.97, 3.02, 35.13], [3.75, 1.42, 35.13], [4.04, 6.84, 35.13], [1.41, 8.32, 35.13], [1.24, 2.9, 35.13], [4.08, 9.17, 33.71], [3.71, 3.76, 33.71], [0.04, 1.93, 33.39], [2.61, 7.34, 33.39], [1.14, 5.52, 33.07], [1.51, 0.1, 33.07], [2.73, 4.28, 31.61], [5.08, 9.72, 31.68], [0.4, 6.26, 31.65], [2.24, 0.88, 31.67], [1.45, 2.47, 31.65], [1.18, 7.85, 31.64], [3.81, 6.36, 31.65], [3.97, 1.0, 31.62], [1.47, 0.11, 30.28], [1.12, 5.49, 30.24], [2.6, 7.29, 29.91], [0.07, 1.95, 29.82], [3.73, 3.77, 29.5], [4.02, 9.12, 29.71], [2.5, 10.49, 28.32], [0.16, 4.95, 28.16], [4.76, 8.47, 28.26], [2.99, 2.94, 28.11], [3.84, 1.41, 28.08], [4.04, 6.85, 28.09], [1.35, 8.38, 28.24], [1.27, 2.91, 28.11], [3.98, 9.3, 26.93], [3.61, 3.8, 26.67], [2.52, 7.64, 26.51]], "relaxed_positions_A": [[3.4, 3.03, 6.74], [2.71, 2.04, 8.08], [4.87, 4.15, 7.75], [0.92, 2.18, 8.39], [3.63, 0.54, 8.66], [3.62, 3.26, 9.36], [0.88, 4.85, 9.86], [5.06, 1.34, 10.16], [2.45, 4.16, 10.51], [1.88, 2.68, 11.52], [3.31, 10.82, 11.58], [2.57, 1.35, 12.63], [0.0, 4.06, 12.9], [1.19, 0.51, 13.52], [3.96, 2.19, 13.52], [3.96, 4.9, 14.53], [1.19, 3.22, 14.53], [0.0, 1.35, 15.15], [2.57, 4.06, 15.41], [3.29, 2.71, 16.49], [1.85, 0.0, 16.49], [2.57, 1.35, 17.57], [0.0, 4.06, 17.84], [1.19, 2.19, 18.46], [3.96, 0.51, 18.46], [3.96, 3.22, 19.47], [1.19, 4.9, 19.47], [0.0, 1.35, 20.09], [2.57, 4.06, 20.35], [1.87, 2.66, 21.4], [3.3, 10.76, 21.51], [2.66, 1.43, 22.53], [0.02, 3.97, 22.87], [1.43, 0.56, 23.61], [4.08, 2.19, 23.37], [3.86, 5.08, 24.26], [1.25, 3.25, 24.55], [0.01, 1.49, 25.55], [2.46, 4.42, 25.33], [1.64, 0.32, 26.3], [3.4, 8.44, 6.74], [2.71, 7.45, 8.08], [4.87, 9.56, 7.75], [0.92, 7.59, 8.39], [3.63, 5.96, 8.66], [3.62, 8.67, 9.36], [0.88, 10.26, 9.86], [5.06, 6.75, 10.16], [2.45, 9.57, 10.51], [1.88, 8.09, 11.52], [3.31, 5.4, 11.58], [2.57, 6.77, 12.63], [0.0, 9.47, 12.9], [1.19, 5.93, 13.52], [3.96, 7.61, 13.52], [3.96, 10.31, 14.53], [1.19, 8.63, 14.53], [0.0, 6.77, 15.15], [2.57, 9.47, 15.41], [3.29, 8.12, 16.49], [1.85, 5.41, 16.49], [2.57, 6.77, 17.57], [0.0, 9.47, 17.84], [1.19, 7.61, 18.46], [3.96, 5.93, 18.46], [3.96, 8.63, 19.47], [1.19, 10.31, 19.47], [0.0, 6.77, 20.09], [2.57, 9.47, 20.35], [1.78, 8.13, 21.38], [3.27, 5.41, 21.41], [2.59, 6.82, 22.42], [5.13, 9.65, 22.78], [1.27, 6.01, 23.42], [4.09, 7.72, 23.04], [4.11, 10.46, 24.45], [1.51, 8.64, 24.53], [5.12, 6.83, 24.84], [2.34, 10.27, 24.86], [1.44, 5.69, 26.22], [0.28, 2.43, 46.99], [0.53, 4.67, 46.58], [1.46, 0.39, 47.02], [2.59, 4.45, 45.19], [0.08, 9.69, 45.62], [0.25, 6.14, 45.6], [2.34, 0.85, 45.58], [1.65, 2.45, 45.29], [0.98, 7.71, 45.85], [3.69, 6.35, 45.45], [4.08, 1.02, 45.69], [1.64, 10.75, 44.24], [1.11, 5.68, 44.07], [2.5, 7.56, 44.03], [0.06, 1.77, 43.74], [3.8, 3.69, 43.45], [4.15, 9.28, 43.53], [2.51, 10.36, 42.04], [0.12, 5.03, 42.11], [4.79, 8.42, 42.12], [2.99, 2.98, 42.07], [3.74, 1.37, 42.05], [3.96, 6.87, 42.17], [1.38, 8.32, 42.09], [1.26, 2.87, 42.1], [4.08, 9.17, 40.67], [3.71, 3.76, 40.68], [0.04, 1.93, 40.35], [2.61, 7.34, 40.36], [1.14, 5.51, 40.03], [1.51, 0.1, 40.03], [2.7, 4.29, 38.61], [5.09, 9.7, 38.61], [0.4, 6.26, 38.61], [2.24, 0.84, 38.61], [1.47, 2.44, 38.61], [1.18, 7.85, 38.61], [3.81, 6.37, 38.61], [3.98, 0.96, 38.61], [1.51, 0.1, 37.19], [1.14, 5.51, 37.19], [2.61, 7.34, 36.87], [0.04, 1.93, 36.87], [3.71, 3.76, 36.54], [4.08, 9.17, 36.54], [2.51, 10.4, 35.12], [0.13, 4.98, 35.12], [4.82, 8.43, 35.12], [2.97, 3.02, 35.12], [3.75, 1.42, 35.12], [4.04, 6.84, 35.12], [1.41, 8.32, 35.12], [1.24, 2.9, 35.12], [4.08, 9.17, 33.7], [3.71, 3.76, 33.7], [0.04, 1.93, 33.38], [2.61, 7.34, 33.38], [1.14, 5.51, 33.06], [1.51, 0.1, 33.06], [2.73, 4.28, 31.62], [5.08, 9.72, 31.68], [0.4, 6.27, 31.65], [2.23, 0.89, 31.66], [1.45, 2.47, 31.64], [1.18, 7.86, 31.63], [3.81, 6.37, 31.64], [3.96, 1.01, 31.61], [1.47, 0.12, 30.28], [1.12, 5.49, 30.23], [2.6, 7.29, 29.9], [0.07, 1.94, 29.82], [3.72, 3.76, 29.49], [4.03, 9.12, 29.71], [2.51, 10.48, 28.32], [0.16, 4.95, 28.16], [4.76, 8.47, 28.25], [2.99, 2.93, 28.09], [3.84, 1.4, 28.06], [4.04, 6.84, 28.08], [1.35, 8.38, 28.24], [1.26, 2.89, 28.08], [3.98, 9.3, 26.93], [3.61, 3.79, 26.66], [2.53, 7.64, 26.51]], "largest_force_eV_per_A": 0.075}, "notes_on_the_results": {"warnings": ["BiGaO₃'s bare levels, and so the dipole, are those of its partly filled plane, and may be far from a real surface's. So may the line-up, where the crystals hardly bond.", "Ca₂GeO₄'s bare levels, and so the dipole, are those of its partly filled plane, and may be far from a real surface's. So may the line-up, where the crystals hardly bond."]}, "run_times": ["structure search with the learned potential PET-MAD and D3 (164 atoms): 454 s on 16 vCPUs (AMD EPYC).", "r²SCAN+rVV10 potentials and edges of a bulk crystal in our DFT code, 2 runs (20 to 28 atoms): 7 to 8 s each on 16 vCPUs (AMD EPYC).", "HSE06 band edges of a bulk crystal in our DFT code, 2 runs (20 to 28 atoms): 22 to 26 s each on 60 vCPUs (AMD EPYC).", "r²SCAN+rVV10 relaxation of a slab in our DFT code, 3 runs (80 to 164 atoms): 60 to 559 s each on 16 vCPUs (Intel Xeon).", "r²SCAN+rVV10 single point of a slab in our DFT code, 3 runs (80 to 164 atoms): 26 to 104 s each on 16 vCPUs (AMD EPYC)."]}